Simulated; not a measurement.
{"series": "The slip by 1/2[1 -1 0] on (1 1 0) in zinc-blende crystals", "what_changes": "the crystal", "about": "These values are gathered from the members' own records, and the series may have further members that aren't given here. A pair of members is compared in the methods that have both. The methods disagree on it if two put it in opposite orders, each by more than any stated margin, and it's otherwise too close to tell if one is within that margin. Signs are counted likewise. A percentage is null where the mean size is within the margin. Agreement between methods doesn't show that they're right.", "quantities": [{"quantity": "the highest energy on the straight path, in mJ/m²", "methods_and_checks": ["r²SCAN relaxed a member in our DFT code, with plane waves and PAW, and any other functional is a single point on that structure, scaled to its own volume but for HSE06 and TASK. The energy of slip hasn't been checked against measurements."], "members": [{"member": "BeSe", "note": "The free path has a cusp or a jump between two of its points, so its true top may lie between them. On the free path the crystal came apart at 0.43, 0.50 and 0.57 of the vector, so the energy there is that of two constrained faces, and no barrier to slip.", "r2SCAN": 1558.0, "HSE06": 1601.0, "PBEsol": 1654.0, "LDA": 1767.0}, {"member": "BeTe", "note": "The free path has a cusp or a jump between two of its points, so its true top may lie between them. On the free path the crystal came apart at 0.36, 0.43, 0.50, 0.57 and 0.64 of the vector, so the energy there is that of two constrained faces, and no barrier to slip.", "r2SCAN": 1235.0, "HSE06": 1291.0, "PBEsol": 1362.0, "LDA": 1454.0}, {"member": "BN", "note": "The free path has a cusp or a jump between two of its points, so its true top may lie between them. On the free path the crystal came apart at 0.50 of the vector, so the energy there is that of two constrained faces, and no barrier to slip.", "r2SCAN": 8306.0, "HSE06": 8646.0, "PBEsol": 8529.0, "LDA": 9015.0}, {"member": "BP", "r2SCAN": 4947.0, "HSE06": 5168.0, "PBEsol": 4681.0, "LDA": 4831.0}, {"member": "BAs", "note": "On the straight path the crystal came apart at 0.50 of the vector, so the energy there is that of two constrained faces, and no barrier to slip.", "r2SCAN": 3908.0, "HSE06": 4138.0, "PBEsol": 4070.0, "LDA": 4294.0}, {"member": "AlN", "r2SCAN": 3508.0, "HSE06": 3471.0, "PBEsol": 3142.0, "LDA": 3262.0}, {"member": "AlP", "r2SCAN": 1791.0, "HSE06": 1774.0, "PBEsol": 1501.0, "LDA": 1546.0}, {"member": "AlAs", "r2SCAN": 1618.0, "HSE06": 1598.0, "PBEsol": 1350.0, "LDA": 1399.0}, {"member": "AlSb", "r2SCAN": 1314.0, "HSE06": 1327.0, "PBEsol": 1059.0, "LDA": 1098.0}, {"member": "SiC", "r2SCAN": 5384.0, "HSE06": 5467.0, "PBEsol": 4879.0, "LDA": 5039.0}, {"member": "ZnS", "r2SCAN": 1162.0, "HSE06": 1139.0, "PBEsol": 1124.0, "LDA": 1206.0}, {"member": "ZnSe", "note": "The free path has a cusp or a jump between two of its points, so its true top may lie between them.", "r2SCAN": 993.0, "HSE06": 969.0, "PBEsol": 954.0, "LDA": 1032.0}, {"member": "ZnTe", "r2SCAN": 865.0, "HSE06": 830.0, "PBEsol": 869.0, "LDA": 953.0}, {"member": "GaN", "r2SCAN": 3162.0, "HSE06": 3232.0, "PBEsol": 2946.0, "LDA": 3106.0}, {"member": "GaP", "r2SCAN": 1926.0, "HSE06": 1918.0, "PBEsol": 1722.0, "LDA": 1800.0}, {"member": "GaAs", "r2SCAN": 1612.0, "HSE06": 1607.0, "PBEsol": 1422.0, "LDA": 1499.0}, {"member": "GaSb", "note": "In HSE06 our DFT code warned of gap_may_close. That is a numerical caution on a cell with little or no gap, and not a finding.", "r2SCAN": 1294.0, "HSE06": 1331.0, "PBEsol": 1067.0, "LDA": 1118.0}, {"member": "CdS", "r2SCAN": 658.0, "HSE06": 722.0, "PBEsol": 644.0, "LDA": 668.0}, {"member": "CdSe", "r2SCAN": 608.0, "HSE06": 654.0, "PBEsol": 589.0, "LDA": 620.0}, {"member": "CdTe", "r2SCAN": 566.0, "HSE06": 589.0, "PBEsol": 549.0, "LDA": 591.0}, {"member": "InP", "r2SCAN": 1259.0, "HSE06": 1299.0, "PBEsol": 1131.0, "LDA": 1179.0}, {"member": "InAs", "note": "In HSE06 our DFT code warned of gap_may_close. That is a numerical caution on a cell with little or no gap, and not a finding.", "r2SCAN": 1104.0, "HSE06": 1134.0, "PBEsol": 979.0, "LDA": 1033.0}, {"member": "InSb", "note": "In HSE06 our DFT code warned of gap_may_close. That is a numerical caution on a cell with little or no gap, and not a finding.", "r2SCAN": 884.0, "HSE06": 933.0, "PBEsol": 700.0, "LDA": 735.0, "r2SCAN in VASP": 884.0}], "agreement": {"margin": 5.0, "all methods": {"on_each_member's_sign": {"agree": 23, "disagree": 0}, "on_each_pair's_order": {"agree": 236, "disagree": 15, "too_close_to_tell": 2}}, "HSE06 against r2SCAN": {"on_each_member's_sign": {"agree": 23, "disagree": 0}, "on_each_pair's_order": {"agree": 249, "disagree": 1, "too_close_to_tell": 3}, "mean_difference": 51.1, "mean_absolute_difference_as_percent_of_the_mean_size": 3.0, "mean_absolute_difference_in_changes_between_members_as_percent_of_their_mean_size": 4.9}, "PBEsol against r2SCAN": {"on_each_member's_sign": {"agree": 23, "disagree": 0}, "on_each_pair's_order": {"agree": 239, "disagree": 14}, "mean_difference": -119.0, "mean_absolute_difference_as_percent_of_the_mean_size": 8.0, "mean_absolute_difference_in_changes_between_members_as_percent_of_their_mean_size": 11.0}, "LDA against r2SCAN": {"on_each_member's_sign": {"agree": 23, "disagree": 0}, "on_each_pair's_order": {"agree": 237, "disagree": 15, "too_close_to_tell": 1}, "mean_difference": -18.1, "mean_absolute_difference_as_percent_of_the_mean_size": 7.9, "mean_absolute_difference_in_changes_between_members_as_percent_of_their_mean_size": 13.2}}}, {"quantity": "the highest energy on the path that relaxes sideways, in mJ/m²", "methods_and_checks": ["r²SCAN relaxed a member in our DFT code, with plane waves and PAW, and any other functional is a single point on that structure, scaled to its own volume but for HSE06 and TASK. The energy of slip hasn't been checked against measurements."], "members": [{"member": "BeSe", "note": "The free path has a cusp or a jump between two of its points, so its true top may lie between them. On the free path the crystal came apart at 0.43, 0.50 and 0.57 of the vector, so the energy there is that of two constrained faces, and no barrier to slip.", "r2SCAN": 1087.0, "HSE06": 1078.0, "PBEsol": 1232.0, "LDA": 1395.0}, {"member": "BeTe", "note": "The free path has a cusp or a jump between two of its points, so its true top may lie between them. On the free path the crystal came apart at 0.36, 0.43, 0.50, 0.57 and 0.64 of the vector, so the energy there is that of two constrained faces, and no barrier to slip.", "r2SCAN": 854.0, "HSE06": 876.0, "PBEsol": 1017.0, "LDA": 1139.0}, {"member": "BN", "note": "The free path has a cusp or a jump between two of its points, so its true top may lie between them. On the free path the crystal came apart at 0.50 of the vector, so the energy there is that of two constrained faces, and no barrier to slip.", "r2SCAN": 5834.0, "HSE06": 6006.0, "PBEsol": 6236.0, "LDA": 6761.0}, {"member": "AlP", "r2SCAN": 1734.0, "HSE06": 1715.0, "PBEsol": 1404.0, "LDA": 1448.0}, {"member": "AlAs", "r2SCAN": 1562.0, "HSE06": 1544.0, "PBEsol": 1221.0, "LDA": 1269.0}, {"member": "AlSb", "r2SCAN": 1184.0, "HSE06": 1195.0, "PBEsol": 871.0, "LDA": 912.0}, {"member": "ZnS", "r2SCAN": 1000.0, "HSE06": 935.0, "PBEsol": 1005.0, "LDA": 1146.0}, {"member": "ZnSe", "note": "The free path has a cusp or a jump between two of its points, so its true top may lie between them.", "r2SCAN": 775.0, "HSE06": 716.0, "PBEsol": 782.0, "LDA": 910.0}, {"member": "ZnTe", "r2SCAN": 610.0, "HSE06": 556.0, "PBEsol": 661.0, "LDA": 780.0}, {"member": "GaP", "r2SCAN": 1706.0, "HSE06": 1675.0, "PBEsol": 1658.0, "LDA": 1785.0}, {"member": "GaAs", "r2SCAN": 1339.0, "HSE06": 1312.0, "PBEsol": 1291.0, "LDA": 1412.0}, {"member": "GaSb", "note": "In HSE06 our DFT code warned of gap_may_close. That is a numerical caution on a cell with little or no gap, and not a finding.", "r2SCAN": 1173.0, "HSE06": 1212.0, "PBEsol": 866.0, "LDA": 915.0}, {"member": "CdS", "r2SCAN": 641.0, "HSE06": 714.0, "PBEsol": 620.0, "LDA": 635.0}, {"member": "CdSe", "r2SCAN": 590.0, "HSE06": 620.0, "PBEsol": 573.0, "LDA": 614.0}, {"member": "CdTe", "r2SCAN": 471.0, "HSE06": 456.0, "PBEsol": 482.0, "LDA": 558.0}, {"member": "InP", "r2SCAN": 1208.0, "HSE06": 1238.0, "PBEsol": 1094.0, "LDA": 1148.0}, {"member": "InAs", "note": "In HSE06 our DFT code warned of gap_may_close. That is a numerical caution on a cell with little or no gap, and not a finding.", "r2SCAN": 1016.0, "HSE06": 1027.0, "PBEsol": 935.0, "LDA": 1005.0}, {"member": "InSb", "note": "In HSE06 our DFT code warned of gap_may_close. That is a numerical caution on a cell with little or no gap, and not a finding.", "r2SCAN": 769.0, "HSE06": 780.0, "PBEsol": 718.0, "LDA": 784.0, "r2SCAN in VASP": 775.0}], "agreement": {"margin": 5.0, "all methods": {"on_each_member's_sign": {"agree": 18, "disagree": 0}, "on_each_pair's_order": {"agree": 129, "disagree": 19, "too_close_to_tell": 5}}, "HSE06 against r2SCAN": {"on_each_member's_sign": {"agree": 18, "disagree": 0}, "on_each_pair's_order": {"agree": 149, "disagree": 3, "too_close_to_tell": 1}, "mean_difference": 5.67, "mean_absolute_difference_as_percent_of_the_mean_size": 3.0, "mean_absolute_difference_in_changes_between_members_as_percent_of_their_mean_size": 6.2}, "PBEsol against r2SCAN": {"on_each_member's_sign": {"agree": 18, "disagree": 0}, "on_each_pair's_order": {"agree": 136, "disagree": 16, "too_close_to_tell": 1}, "mean_difference": -49.3, "mean_absolute_difference_as_percent_of_the_mean_size": 10.4, "mean_absolute_difference_in_changes_between_members_as_percent_of_their_mean_size": 22.4}, "LDA against r2SCAN": {"on_each_member's_sign": {"agree": 18, "disagree": 0}, "on_each_pair's_order": {"agree": 133, "disagree": 15, "too_close_to_tell": 5}, "mean_difference": 59.1, "mean_absolute_difference_as_percent_of_the_mean_size": 14.6, "mean_absolute_difference_in_changes_between_members_as_percent_of_their_mean_size": 31.6}}}]}